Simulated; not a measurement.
{"material": "Pm-3m ZrIr₃(110) on Pnma GdScO₃(100)", "family": "metals on semiconductors and insulators", "design": {"substrate": "GdScO3", "film": "ZrIr3", "fit": 1}, "method": "One abrupt interface between two stoichiometric slabs in vacuum, at 0 K, with the film strained to the substrate. Indices are on the axes of each space group's standard setting. Each crystal was relaxed beforehand in r²SCAN+rVV10 in VASP. The learned potential PET-MAD ranked its faces and endings, and with D3 chose the arrangement, and but for magnetic metals and some other magnets set the film's thinning and inner displacements and each slab's far face, which DFT holds as they are. r²SCAN+rVV10 in our DFT code (PAW, 480 eV, dipole correction) relaxed up to 6 Å on each side of the interface, and the same atoms of each slab alone, for up to three pairs of endings. The values are those of the pair with the highest work of separation less the cost of its two cuts, which is the potential's less what the bare slabs gain in DFT. Band edges are those of the unstrained bulk crystals in HSE06, plus any spin–orbit shift from r²SCAN in VASP, lined up by the atoms' potentials in each slab's middle, and followed to the interface along any field there.", "check_against_measurements": {"summary": "The barriers were compared with published measurements on 249 pairs, whatever face was measured and with a pair's two barriers related by its measured gap, and were 0.45 eV off for electrons and 0.53 for holes (root mean square), with the largest misses on wide gaps. Their differences between two substrates under one metal beat predicting none, though for electrons only narrowly without the gaps of over 5 eV, but those between two metals on one substrate didn't: they were 0.44 eV off against 0.38, though 70% of those measured at 0.2 eV or more had the right sign. The works were compared with those of 62 pairs, mostly from liquid drops on ceramics or glass and then raised by 28% (the median by which the solid metals' calculated surface energies exceed their liquids' measured surface tensions), and were 0.76 J/m² too high on average, most of all on nitrides, SiC and diamond, and their differences were worse than predicting none (1.04 against 0.54 J/m²). The dipole is unchecked. Where two metals' barriers were calculated to differ by 0.65 eV or more, the measured difference was typically a third of that, so a ranking of metals is the calculation's, and may not hold in real contacts. The 25 electron barriers that were calculated at 0.6 eV or less, with 1.5 eV or more for holes, were 0.5 eV too low on average. About a fifth of the library was added after this comparison: most of its magnets, ordered alloys and semimetals, every crystal of over 24 atoms, and those with Pr, Nd or a noble gas. Eleven electron barriers with those metals, seven of them Cr's, were then 0.77 eV off, or 0.43 without Cr on BN, which was 2.2 eV too low. Three more were stopped unfinished.", "properties": {"electron barrier": {"bar": "missed, with an error in a change of substrate of 0.63 eV, against a bar of 0.40 and 1.31 for predicting no change", "least_change_taken_as_resolved": "0.65 eV"}, "hole barrier": {"bar": "missed, with an error in a change of substrate of 0.80 eV, against a bar of 0.40 and 1.71 for predicting no change", "least_change_taken_as_resolved": "0.8 eV"}}, "failed": {"a barrier's change between two metals on one substrate": "an error of 0.44 eV, against a bar of 0.40 and 0.38 for predicting no change", "work of separation": "an error in a change of 1.04 J/m², against a bar of 0.45 and 0.54 for predicting no change"}}, "known_limit": "Against measurements of liquid metals on crystals with a gap, this method's works of separation did worse than predicting no change. They are those of ideal, clean faces, and can be many times the measured ones, above all on diamond, SiC and nitrides. Where our DFT code holds a lanthanide's 4f shell in the core, it uses pslibrary's PAW files with an added f projector. That projector was set by agreement with VASP, so a repeat in VASP isn't wholly independent.", "warnings": ["The 4f electrons of Gd are held in the core, as for a trivalent atom, by pslibrary's PAW files with an added f projector that was set by agreement with VASP.", "Nothing tests how far the two crystals would react in time, or whether this interface could be grown. Other faces, endings or oxygen contents can give very different values."], "substrate": {"formula": "GdScO3", "space_group": "Pnma", "lattice_lengths_A": [5.74, 7.91, 5.451], "face": "(100)", "cells_in_the_ending": 1, "outer_planes_before_relaxing": "O₂, GdO at 0.8 Å, Sc₂O at 1.2 Å, Gd at 1.5 Å", "on_the_relaxed_bare_face": "each element's outermost atom lies at a depth of 0.0 Å for O, 0.7 Å for Gd and 0.9 Å for Sc", "hse06_gap_eV": 6.28, "r2scan_rvv10_gap_without_spin_orbit_coupling_eV": 5.03, "spin_orbit_coupling_included": true, "bare_ionisation_energy_eV": 7.05, "bare_electron_affinity_eV": 0.76}, "film": {"formula": "ZrIr3", "space_group": "Pm-3m", "lattice_lengths_A": [3.943, 3.943, 3.943], "face": "(110)", "cells_in_the_ending": 1, "outer_planes_before_relaxing": "ZrIr, Ir₂ at 1.4 Å, ZrIr at 2.8 Å", "on_the_relaxed_bare_face": "each element's outermost atom lies at a depth of 0.0 Å for Zr and 0.1 Å for Ir", "note": "The lattice lengths are the unstrained crystal's, and the bare levels the strained film's.", "bare_work_function_eV": 3.91}, "fit": "2 cells of ZrIr₃(110) on 1 of GdScO₃(100), with [1-10] along [001], in 43.1 Å² and 110 atoms; the film is strained by +0.3% and −2.2% in the plane and +0.5% along its normal", "values": {"electron_barrier_eV": 2.72, "hole_barrier_eV": 3.56, "work_of_separation_J_per_m2": 2.2, "shortest_distance_across_A": 2.05, "interface_dipole_eV": 0.42}, "standard_errors": {}, "definitions": {"electron_barrier_eV": "The substrate's conduction edge less the Fermi level.", "hole_barrier_eV": "The Fermi level less the substrate's valence edge.", "work_of_separation_J_per_m2": "The energy to part the interface into two relaxed slabs, with the film still strained.", "shortest_distance_across_A": "The shortest distance between an atom of the substrate and one of the film.", "interface_dipole_eV": "How far joining raises the film's levels against the substrate's, from where a common vacuum level puts them."}, "search": ["the learned potential PET-MAD, with D3's dispersion, relaxed 32 placings of 2 pairs of endings, and has a work of separation of 2.48 J/m² for this one", "GdScO₃ ends, before relaxing and in one cell of its face, in O₂, GdO at 0.8 Å, Sc₂O at 1.2 Å, Gd at 1.5 Å", "ZrIr₃ ends, before relaxing and in one cell of its face, in ZrIr, Ir₂ at 1.4 Å, ZrIr at 2.8 Å", "the potential has no spin, and was given Y in place of Gd"], "other_endings": ["in the same DFT with ZrIr₃ ending in Ir₂, ZrIr at 1.4 Å, Ir₂ at 2.8 Å, which ranks 0.17 J/m² behind: electron barrier 3.17 eV, hole barrier 3.11 eV, dipole +0.84 eV and work of separation 2.00 J/m², with a bare work function of 4.78 eV for ZrIr₃ and Ir–O nearest across (its joined cell's furthest atom, of O, moved 0.54 Å)"], "bonding": "shortest distance across 2.05 Å (Zr–O, the film's atom first); contacts within 1.17 times their covalent radii and 0.7 Å of both atoms' shortest: Zr–O 4.6 per nm² at 2.05 Å, Ir–Sc 4.6 per nm² at 3.11 Å", "structure": {"cell_A": [[5.451, 0.0, 0.0], [0.0, 7.91, 0.0], [0.0, 0.0, 48.0]], "symbols": "O O Gd O Sc Sc O Gd O O O O Gd O Sc Sc O Gd O O O O Gd O Sc Sc O Gd O O O O Gd O Sc Sc O Gd O O O O Gd O Sc Sc O Gd O O O O Gd O Sc Sc O Gd O O O O Gd O Sc Sc O Gd O O Ir Ir Zr Ir Ir Ir Zr Ir Ir Ir Zr Ir Ir Ir Zr Ir Ir Ir Zr Ir Ir Ir Zr Ir Ir Ir Zr Ir Ir Ir Zr Ir Ir Ir Zr Ir Ir Ir Zr Ir", "substrate_atoms": 70, "positions_from_the_learned_potential_A": [[3.46, 3.82, 7.42], [3.46, 0.14, 7.42], [2.82, 5.93, 8.1], [0.58, 1.98, 7.87], [5.28, 0.12, 8.28], [5.28, 3.84, 8.28], [4.93, 5.93, 8.44], [2.66, 1.98, 8.42], [1.58, 4.5, 9.37], [1.58, 7.36, 9.37], [4.43, 3.44, 10.02], [4.43, 0.51, 10.02], [0.15, 5.93, 10.69], [2.0, 1.98, 10.69], [2.69, 0.02, 11.04], [2.69, 3.94, 11.05], [3.4, 5.93, 11.29], [5.34, 1.98, 11.44], [1.07, 4.5, 12.2], [1.07, 7.37, 12.2], [3.77, 3.44, 12.79], [3.77, 0.51, 12.79], [2.63, 5.93, 13.54], [0.68, 1.98, 13.6], [0.0, 0.0, 13.9], [0.0, 3.95, 13.9], [4.77, 5.93, 14.2], [2.83, 1.98, 14.26], [1.68, 4.47, 15.02], [1.68, 7.4, 15.02], [4.41, 3.44, 15.66], [4.41, 0.51, 15.66], [0.1, 5.93, 16.41], [2.05, 1.98, 16.47], [2.73, 0.0, 16.77], [2.73, 3.95, 16.77], [3.41, 5.93, 17.07], [5.35, 1.98, 17.13], [1.04, 4.47, 17.89], [1.04, 7.4, 17.89], [3.77, 3.44, 18.53], [3.77, 0.51, 18.53], [2.63, 5.93, 19.28], [0.68, 1.98, 19.34], [0.0, 0.0, 19.64], [0.0, 3.95, 19.64], [4.77, 5.93, 19.94], [2.83, 1.98, 20.0], [1.68, 4.47, 20.76], [1.68, 7.4, 20.76], [4.41, 3.42, 21.39], [4.4, 0.54, 21.38], [0.11, 5.93, 22.13], [2.04, 1.98, 22.2], [2.73, 0.0, 22.47], [2.73, 3.96, 22.47], [3.42, 5.93, 22.8], [5.34, 1.98, 22.84], [1.05, 4.48, 23.58], [1.04, 7.38, 23.58], [3.82, 3.41, 24.23], [3.81, 0.54, 24.23], [2.69, 5.94, 24.95], [0.62, 1.98, 25.03], [0.01, 7.84, 25.32], [0.01, 4.03, 25.32], [4.79, 5.93, 25.5], [2.73, 1.98, 25.56], [1.91, 4.19, 26.17], [1.91, 7.67, 26.17], [0.41, 1.98, 40.58], [3.16, 1.98, 40.58], [1.78, 0.01, 39.33], [4.51, 0.01, 39.35], [3.14, 1.98, 37.92], [0.43, 1.98, 37.92], [4.51, 0.01, 36.53], [1.78, 0.01, 36.52], [0.42, 1.98, 35.14], [3.15, 1.98, 35.14], [1.78, 0.01, 33.74], [4.51, 0.01, 33.74], [3.14, 1.98, 32.33], [0.42, 1.98, 32.34], [4.5, 0.02, 30.98], [1.78, 0.0, 30.95], [0.4, 1.98, 29.54], [3.13, 1.98, 29.43], [1.75, 7.85, 28.2], [4.51, 0.03, 28.21], [0.41, 5.94, 40.58], [3.16, 5.93, 40.58], [1.78, 3.96, 39.33], [4.51, 3.96, 39.35], [3.14, 5.94, 37.92], [0.43, 5.94, 37.92], [4.51, 3.96, 36.53], [1.78, 3.96, 36.52], [0.42, 5.94, 35.14], [3.15, 5.94, 35.14], [1.78, 3.96, 33.74], [4.51, 3.96, 33.74], [3.14, 5.94, 32.34], [0.42, 5.94, 32.34], [4.5, 3.94, 30.98], [1.78, 3.96, 30.95], [0.38, 5.93, 29.54], [3.17, 5.93, 29.5], [1.75, 4.02, 28.19], [4.51, 3.92, 28.21]], "relaxed_positions_A": [[3.46, 3.82, 7.42], [3.46, 0.14, 7.42], [2.82, 5.93, 8.1], [0.58, 1.98, 7.87], [5.28, 0.12, 8.28], [5.28, 3.84, 8.28], [4.93, 5.93, 8.44], [2.66, 1.98, 8.42], [1.58, 4.5, 9.37], [1.58, 7.36, 9.37], [4.43, 3.44, 10.02], [4.43, 0.51, 10.02], [0.15, 5.93, 10.69], [2.0, 1.98, 10.69], [2.69, 0.02, 11.04], [2.69, 3.94, 11.05], [3.4, 5.93, 11.29], [5.34, 1.98, 11.44], [1.07, 4.5, 12.2], [1.07, 7.37, 12.2], [3.77, 3.44, 12.79], [3.77, 0.51, 12.79], [2.63, 5.93, 13.54], [0.68, 1.98, 13.6], [0.0, 0.0, 13.9], [0.0, 3.95, 13.9], [4.77, 5.93, 14.2], [2.83, 1.98, 14.26], [1.68, 4.47, 15.02], [1.68, 7.4, 15.02], [4.41, 3.44, 15.66], [4.41, 0.51, 15.66], [0.1, 5.93, 16.41], [2.05, 1.98, 16.47], [2.73, 0.0, 16.77], [2.73, 3.95, 16.77], [3.41, 5.93, 17.07], [5.35, 1.98, 17.13], [1.04, 4.47, 17.89], [1.04, 7.4, 17.89], [3.77, 3.44, 18.53], [3.77, 0.51, 18.53], [2.63, 5.93, 19.28], [0.68, 1.98, 19.34], [0.0, 0.0, 19.64], [0.0, 3.95, 19.64], [4.77, 5.93, 19.94], [2.83, 1.98, 20.0], [1.68, 4.47, 20.76], [1.68, 7.4, 20.76], [4.4, 3.44, 21.38], [4.4, 0.51, 21.38], [0.09, 5.93, 22.16], [2.06, 1.98, 22.24], [2.73, 0.0, 22.49], [2.73, 3.95, 22.49], [3.37, 5.93, 22.77], [5.34, 1.98, 22.88], [1.05, 4.44, 23.6], [1.05, 7.43, 23.6], [3.81, 3.44, 24.24], [3.81, 0.52, 24.24], [2.67, 5.93, 24.97], [0.57, 1.98, 25.1], [0.01, 7.84, 25.37], [0.01, 4.03, 25.37], [4.82, 5.93, 25.43], [2.71, 1.98, 25.59], [1.91, 4.17, 26.22], [1.91, 7.69, 26.22], [0.45, 1.98, 40.66], [3.21, 1.97, 40.66], [1.83, 0.0, 39.42], [4.55, 0.0, 39.44], [3.18, 1.98, 38.01], [0.47, 1.98, 38.01], [4.55, 0.0, 36.62], [1.82, 0.0, 36.61], [0.46, 1.98, 35.23], [3.19, 1.98, 35.23], [1.82, 0.0, 33.83], [4.55, 0.0, 33.83], [3.18, 1.98, 32.42], [0.47, 1.98, 32.42], [4.55, 0.02, 31.09], [1.82, 0.0, 31.02], [0.44, 1.98, 29.59], [3.19, 1.98, 29.52], [1.81, 7.82, 28.26], [4.55, 0.02, 28.34], [0.45, 5.93, 40.66], [3.21, 5.93, 40.66], [1.83, 3.96, 39.42], [4.55, 3.96, 39.44], [3.18, 5.93, 38.01], [0.47, 5.93, 38.01], [4.55, 3.96, 36.62], [1.82, 3.96, 36.61], [0.46, 5.93, 35.23], [3.19, 5.93, 35.23], [1.82, 3.96, 33.83], [4.55, 3.96, 33.83], [3.19, 5.93, 32.43], [0.46, 5.93, 32.43], [4.55, 3.94, 31.09], [1.82, 3.95, 31.02], [0.43, 5.93, 29.62], [3.22, 5.93, 29.6], [1.81, 4.04, 28.26], [4.55, 3.94, 28.34]], "largest_force_eV_per_A": 0.05}, "run_times": ["structure search with the learned potential PET-MAD and D3 (110 atoms): 197 s on 16 vCPUs (Intel Xeon).", "r²SCAN+rVV10 potentials and edges of a bulk crystal in our DFT code (20 atoms): 10 s on 16 vCPUs (AMD EPYC).", "HSE06 band edges of a bulk crystal in our DFT code (20 atoms): 62 s on 60 vCPUs (AMD EPYC).", "r²SCAN+rVV10 relaxation of a slab in our DFT code, 3 runs (70 to 110 atoms): 143 to 2,058 s each on 16 vCPUs (AMD EPYC, Intel Xeon).", "r²SCAN+rVV10 single point of a slab in our DFT code, 3 runs (70 to 110 atoms): 252 to 1,885 s each on 16 vCPUs (AMD EPYC, Intel Xeon).", "r²SCAN+rVV10 relaxation of a slab in our DFT code, 2 runs (40 atoms): 37 to 49 s each on 16 vCPUs (AMD EPYC, Intel Xeon).", "r²SCAN+rVV10 single point of a slab in our DFT code, 2 runs (40 atoms): 38 to 53 s each on 16 vCPUs (Intel Xeon)."]}